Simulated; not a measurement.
{"property": "how strain changes a point defect's energies", "host": "bixbyite In2O3", "formula": "In2O3", "defect": "Ga on a site of In paired with an interstitial O", "symbol": "Ga_In–O_i", "method": "Plane-wave PAW DFT in our DFT code, in a supercell of 160 sites with one k-point away from Γ, Gaussian smearing of 0.01 eV and no symmetry, at 0 K and without vibrations, dispersion or spin–orbit coupling. Each charge starts from its own lowest site, structure and spin, which a search of many sites, rebonded shapes and random moves had found in r²SCAN and HSE06, without strain and with an older build. HSE06 relaxed the atoms to 0.005 eV/Å without strain, and to 0.01 at each strain of the series. DD-r²SCAN and r²SCAN each moved the atoms again, without strain. Each method has its own lattice and elastic constants, and its cutoff's middle is 510 eV in HSE06, 570 eV in DD-r²SCAN and 570 eV in r²SCAN. DD-r²SCAN is a dielectric-dependent global hybrid on r²SCAN, whose 23.2% of exact exchange is the inverse of r²SCAN's optical permittivity. Each relaxed cell was searched for lower electronic states, with an open shell's net spin held. A strained one starts from the unstrained structure and magnetic order, so another form may come lower under strain. Dipoles come from the stress less the perfect supercell's, averaged over the defect's own symmetry. Charged formation energies have Kumagai and Oba's correction, with r²SCAN's static permittivity and its slope in the strain. Their dipoles take the band edge's own slope, in place of the program's estimated offset.", "known_error": "Against measurements, and as a share of their mean size, HSE06 missed the volumes of 12 dopants in Si, Ge, GaAs and diamond by 20% on average, the pressure shifts of 16 levels in Si, Ge, GaAs and InP by 19%, and the traceless dipoles of 6 defects in Si and diamond by 26%, with every clear sign right. Most of those levels' shifts are largely the band's own. No other host was checked, and so no oxide or nitride.", "definitions": "Strain and stress are positive in tension. The conventional cell's a lies along x and its b in the plane of x and y, and tensors are listed as xx, yy, zz, yz, xz and xy. The elastic dipole is minus the formation energy's slope in the strain, with the atoms' chemical potentials fixed. The relaxation volume is that energy's slope in the pressure, where 1 Å³ is 6.24 meV/GPa. It's the crystal's change of volume at a fixed number of sites. An atom's listed neighbours are only its nearest, and may leave out bonds that are over about a tenth longer. A charged defect's values depend on where its electrons go, and have the Fermi level tied to the valence band's top unless they name the conduction band. Where a strain splits either edge, dipoles and slopes take its mean, while the series takes the highest valence state and the lowest conduction one. Under biaxial strain the crystal is a film on the named plane with a free face, and under uniaxial stress a bar along the named direction with free sides, both by linear elasticity. Slopes are for the printed orientation under each equivalent plane or direction. The series takes at each sign the one that lowers the energy most, as if the defect could turn. Each charge is oriented and turned by itself, so the difference of two charges' printed slopes needn't be a level's. The values hold only for the printed form and its copies under the host's symmetry. Any form on an unlike site or along an unlike bond wasn't strained, though it can lie close in energy and have slopes of the other sign.", "notes": ["All the methods share a supercell and k-point that needn't have the host's symmetry. Where an unpaired electron has nearly equal orbitals to choose from, that can pick one or turn the dipole."], "host_crystal": {"space_group": "Ia-3", "a_b_c_Å": {"HSE06": [10.139, 10.139, 10.139], "DD-r²SCAN": [10.079, 10.079, 10.079], "r²SCAN": [10.157, 10.157, 10.157]}, "volume_per_atom_Å3": {"HSE06": 13.03, "DD-r²SCAN": 12.8, "r²SCAN": 13.1}, "bulk_modulus_GPa": {"HSE06": 171, "DD-r²SCAN": 186, "r²SCAN": 169}, "elastic_constants_in_HSE06_GPa": {"C11": 260, "C12": 127, "C44": 67}, "band_gap_eV": {"HSE06": 2.64, "DD-r²SCAN": 3.67, "r²SCAN": 1.67}, "gap_under_pressure_meV_per_GPa": {"HSE06": 37.1, "DD-r²SCAN": 35.6, "r²SCAN": 33.7}, "dipole_to_add_per_unit_charge_for_the_conduction_band_in_HSE06_eV": [6.3, 6.3, 6.3, 0.0, 0.0, 0.0]}, "states": [{"charge": 2, "net_spin_μB": 0, "structure_in_HSE06": {"point_group_within_0.1_Å": "1", "in_words": "One Ga has 5 O at 1.88 to 2.01 Å, and lies 0.71 Å from a site of In, which in the perfect crystal has 6 neighbours at a mean 2.19 Å. One O lies between the sites, with 2 O at 1.40 to 1.41 Å and 1 Ga at 1.94 Å. The host's other largest moves are O by 0.37 Å and O by 0.34 Å.", "nearest_atoms_Å": ["Ga 0.94 0.14 -0.19", "O -0.94 -0.14 0.19", "O -1.52 1.06 0.62", "O -1.51 -0.74 -0.95", "O 1.44 1.31 1.20", "O 1.44 -1.02 -1.57", "O 1.03 1.64 -1.45", "O 1.14 -1.39 1.10"]}, "Bader_charges_and_volumes_in_HSE06": "Ga +1.98 e and 7.6 Å³; O -0.21 e and 8.8 Å³; the perfect host's In +1.97 e and 12.1 Å³; the perfect host's O -1.32 e and 13.6 Å³", "elastic_dipole_eV": {"HSE06": [14.0, 4.0, 3.6, -1.7, 1.0, -1.5], "DD-r²SCAN": [13.8, 3.7, 3.2, -1.6, 1.1, -1.8], "r²SCAN": [13.5, 3.8, 3.4, -1.3, 1.0, -1.7]}, "relaxation_volume_Å3": {"HSE06": 6.8, "DD-r²SCAN": 5.9, "r²SCAN": 6.5}, "relaxation_volume_with_the_Fermi_level_at_the_conduction_band_Å3": {"HSE06": 18.6, "DD-r²SCAN": 17.3, "r²SCAN": 17.3}, "slopes_of_the_formation_energy": {"meV_per_%_of_biaxial_strain": {"(0 0 1)": {"HSE06": -145, "DD-r²SCAN": -142, "r²SCAN": -138}, "(0 1 0)": {"HSE06": -137, "DD-r²SCAN": -133, "r²SCAN": -131}, "(1 0 0)": {"HSE06": 61, "DD-r²SCAN": 71, "r²SCAN": 63}}, "meV_per_%_of_strain_under_uniaxial_stress": {"[1 1 0]": {"HSE06": -29, "DD-r²SCAN": -25, "r²SCAN": -25}, "[1 -1 0]": {"HSE06": -69, "DD-r²SCAN": -73, "r²SCAN": -69}, "[1 0 -1]": {"HSE06": -33, "DD-r²SCAN": -32, "r²SCAN": -31}, "[1 0 1]": {"HSE06": -59, "DD-r²SCAN": -60, "r²SCAN": -58}, "[0 1 -1]": {"HSE06": -1, "DD-r²SCAN": 4, "r²SCAN": 4}, "[0 1 1]": {"HSE06": 42, "DD-r²SCAN": 45, "r²SCAN": 39}}}}, {"charge": 1, "net_spin_μB": 1, "structure_in_HSE06": {"point_group_within_0.04_Å": "1", "in_words": "One Ga has 6 O at 1.90 to 2.21 Å, and lies 0.35 Å from a site of In, which in the perfect crystal has 6 neighbours at a mean 2.19 Å. One O lies between the sites, with 1 O at 1.31 Å and 1 Ga at 2.00 Å. The host's other largest moves are O by 0.42 Å. The largest moments, in μB, are 0.53 on O and 0.36 on O.", "nearest_atoms_Å": ["O 0.03 0.69 -0.72", "Ga -0.03 -0.69 0.72", "O -0.98 1.50 -0.92", "O -0.85 -2.02 1.81", "O 1.31 -1.60 -0.35", "O 1.33 0.50 1.49", "O -1.33 0.62 1.76", "O -1.35 -1.52 -0.84"]}, "Bader_charges_and_volumes_in_HSE06": "Ga +2.01 e and 7.6 Å³; O -0.34 e and 10.2 Å³", "elastic_dipole_eV": {"HSE06": [0.6, 0.8, 3.7, -3.5, -0.4, -0.7], "DD-r²SCAN": [0.2, 0.4, 3.3, -3.8, -0.4, -0.9], "r²SCAN": [0.1, 0.3, 2.9, -3.5, -0.4, -0.9]}, "relaxation_volume_Å3": {"HSE06": 1.6, "DD-r²SCAN": 1.1, "r²SCAN": 1.0}, "relaxation_volume_with_the_Fermi_level_at_the_conduction_band_Å3": {"HSE06": 7.5, "DD-r²SCAN": 6.8, "r²SCAN": 6.5}, "slopes_of_the_formation_energy": {"meV_per_%_of_biaxial_strain": {"(0 0 1)": {"HSE06": 22, "DD-r²SCAN": 27, "r²SCAN": 26}, "(0 1 0)": {"HSE06": -35, "DD-r²SCAN": -30, "r²SCAN": -28}, "(1 0 0)": {"HSE06": -40, "DD-r²SCAN": -36, "r²SCAN": -31}}, "meV_per_%_of_strain_under_uniaxial_stress": {"[1 1 0]": {"HSE06": 17, "DD-r²SCAN": 22, "r²SCAN": 20}, "[1 -1 0]": {"HSE06": -2, "DD-r²SCAN": -3, "r²SCAN": -3}, "[1 0 -1]": {"HSE06": -17, "DD-r²SCAN": -16, "r²SCAN": -15}, "[1 0 1]": {"HSE06": -6, "DD-r²SCAN": -5, "r²SCAN": -4}, "[0 1 -1]": {"HSE06": -60, "DD-r²SCAN": -62, "r²SCAN": -57}, "[0 1 1]": {"HSE06": 33, "DD-r²SCAN": 37, "r²SCAN": 36}}}}, {"charge": 0, "net_spin_μB": 0, "structure_in_HSE06": {"point_group_within_0.1_Å": "1", "in_words": "One Ga has 4 O at 1.91 to 1.98 Å and 2 O at 2.15 to 2.25 Å, and lies 0.25 Å from a site of In, which in the perfect crystal has 6 neighbours at a mean 2.19 Å. One O lies between the sites, with 1 O at 1.45 Å, 1 Ga at 1.91 Å and 1 In at 2.27 Å. The host's other largest moves are O by 0.44 Å.", "nearest_atoms_Å": ["O 0.03 0.65 -0.70", "Ga -0.03 -0.65 0.70", "O -1.19 1.38 -0.95", "O 1.32 -1.65 -0.29", "O -0.84 -2.01 1.85", "O 1.34 0.47 1.59", "O -1.34 0.62 1.84", "O -1.39 -1.62 -0.79", "In 0.26 2.08 -2.45"]}, "Bader_charges_and_volumes_in_HSE06": "Ga +2.01 e and 7.6 Å³; O -0.71 e and 11.1 Å³", "elastic_dipole_eV": {"HSE06": [-1.2, -0.8, 1.2, -2.4, -0.3, -1.4], "DD-r²SCAN": [-1.7, -1.1, 0.9, -2.8, -0.3, -1.5], "r²SCAN": [-1.7, -1.1, 0.9, -2.6, -0.4, -1.3]}, "relaxation_volume_Å3": {"HSE06": -0.2, "DD-r²SCAN": -0.5, "r²SCAN": -0.6}, "slopes_of_the_formation_energy": {"meV_per_%_of_biaxial_strain": {"(0 0 1)": {"HSE06": 32, "DD-r²SCAN": 37, "r²SCAN": 36}, "(0 1 0)": {"HSE06": -8, "DD-r²SCAN": -2, "r²SCAN": -3}, "(1 0 0)": {"HSE06": -16, "DD-r²SCAN": -16, "r²SCAN": -15}}, "meV_per_%_of_strain_under_uniaxial_stress": {"[1 1 0]": {"HSE06": 29, "DD-r²SCAN": 33, "r²SCAN": 30}, "[1 -1 0]": {"HSE06": -8, "DD-r²SCAN": -8, "r²SCAN": -5}, "[1 0 -1]": {"HSE06": -7, "DD-r²SCAN": -5, "r²SCAN": -6}, "[1 0 1]": {"HSE06": 1, "DD-r²SCAN": 4, "r²SCAN": 4}, "[0 1 -1]": {"HSE06": -38, "DD-r²SCAN": -42, "r²SCAN": -40}, "[0 1 1]": {"HSE06": 27, "DD-r²SCAN": 31, "r²SCAN": 29}}}}], "levels": [{"transition": "(+2/+1)", "notes": ["In r²SCAN it lies outside the gap."], "above_the_valence_band_eV": {"HSE06": 0.7, "DD-r²SCAN": 0.91, "r²SCAN": -0.24}, "growth_of_its_distance_from_the_valence_band_meV_per_GPa": {"HSE06": -32, "DD-r²SCAN": -30, "r²SCAN": -34}, "growth_of_its_distance_from_the_conduction_band_meV_per_GPa": {"HSE06": 69, "DD-r²SCAN": 66, "r²SCAN": 68}}, {"transition": "(+1/0)", "above_the_valence_band_eV": {"HSE06": 1.11, "DD-r²SCAN": 1.52, "r²SCAN": 0.41}, "growth_of_its_distance_from_the_valence_band_meV_per_GPa": {"HSE06": -11, "DD-r²SCAN": -10, "r²SCAN": -10}, "growth_of_its_distance_from_the_conduction_band_meV_per_GPa": {"HSE06": 48, "DD-r²SCAN": 46, "r²SCAN": 44}}], "agreement_of_the_methods": "Each of the defect's volumes and slopes has 3 methods. Of the 30 that aren't close to zero, they agree on every sign, and their range is a median 12% of the largest size. They agree on the order of the charges' volumes. A repeat with r²SCAN in VASP gave no value of the relaxation volume of the charge 0. Its relaxation didn't finish.", "series_in_HSE06": {"hydrostatic_pressure": {"volume_change_%": [-1.5, 0.0, 1.5], "pressure_GPa": [2.66, 0.0, -2.47], "band_gap_eV": [2.734, 2.637, 2.543], "charge_+2": {"change_in_formation_energy_meV": [108, 0, -110], "the_same_at_the_conduction_band_meV": [301, 0, -299], "mean_distance_from_Ga_to_its_5_nearest_O_Å": [1.925, 1.932, 1.939], "mean_distance_from_O_to_its_2_nearest_O_Å": [1.405, 1.406, 1.407]}, "charge_+1": {"change_in_formation_energy_meV": [24, 0, -27], "the_same_at_the_conduction_band_meV": [121, 0, -121], "mean_distance_from_Ga_to_its_5_nearest_O_Å": [1.979, 1.986, 1.993], "mean_distance_from_O_to_its_1_nearest_O_Å": [1.307, 1.307, 1.307]}, "charge_0": {"change_in_formation_energy_meV": [-4, 0, 3], "mean_distance_from_Ga_to_its_4_nearest_O_Å": [1.943, 1.95, 1.955], "mean_distance_from_O_to_its_1_nearest_O_Å": [1.448, 1.45, 1.451]}, "(+2/+1)_above_the_valence_band_eV": [0.615, 0.698, 0.782], "(+1/0)_above_the_valence_band_eV": [1.081, 1.11, 1.139]}, "biaxial_strain_on_(0 0 1)_unless_another_is_named": {"strain_%": [-2.0, -1.0, 0.0, 1.0, 2.0], "stress_GPa": [-5.54, -2.7, 0.0, 2.56, 4.99], "volume_change_per_unit_strain": 1.02, "band_gap_eV": [2.72, 2.685, 2.637, 2.558, 2.467], "rise_of_the_valence_top_beyond_its_mean_slope_meV": [38, 15, 0, 13, 33], "charge_+2": {"plane": ["(1 0 0)", "(1 0 0)", null, "(0 0 1)", "(0 0 1)"], "change_in_formation_energy_meV": [-57, -33, 0, -120, -228], "the_same_at_the_conduction_band_meV": [108, 62, 0, -279, -569], "mean_distance_from_Ga_to_its_5_nearest_O_Å": [1.92, 1.926, 1.932, 1.936, 1.94], "mean_distance_from_O_to_its_2_nearest_O_Å": [1.405, 1.406, 1.406, 1.407, 1.406]}, "charge_+1": {"plane": ["(0 0 1)", "(0 0 1)", null, "(1 0 0)", "(1 0 0)"], "change_in_formation_energy_meV": [-11, -8, 0, -28, -52], "the_same_at_the_conduction_band_meV": [72, 40, 0, -108, -223], "mean_distance_from_Ga_to_its_5_nearest_O_Å": [1.974, 1.98, 1.986, 1.991, 1.993], "mean_distance_from_O_to_its_1_nearest_O_Å": [1.308, 1.307, 1.307, 1.307, 1.306]}, "charge_0": {"plane": ["(0 0 1)", "(0 0 1)", null, "(1 0 0)", "(1 0 0)"], "change_in_formation_energy_meV": [-61, -31, 0, -16, -31], "mean_distance_from_Ga_to_its_4_nearest_O_Å": [1.938, 1.944, 1.95, 1.951, 1.952], "mean_distance_from_O_to_its_1_nearest_O_Å": [1.449, 1.45, 1.45, 1.451, 1.452]}, "(+2/+1)_above_the_valence_band_eV": [0.744, 0.723, 0.698, 0.79, 0.873], "(+1/0)_above_the_valence_band_eV": [1.06, 1.086, 1.11, 1.122, 1.131]}, "uniaxial_stress_along_[1 1 0]_unless_another_is_named": {"strain_%": [-1.0, 0.0, 1.0], "stress_GPa": [-1.81, 0.0, 1.74], "volume_change_per_unit_strain": 0.35, "band_gap_eV": [2.654, 2.637, 2.612], "rise_of_the_valence_top_beyond_its_mean_slope_meV": [5, 0, 3], "charge_+2": {"direction": ["[0 1 1]", null, "[1 -1 0]"], "change_in_formation_energy_meV": [-32, 0, -64], "the_same_at_the_conduction_band_meV": [1, 0, -115], "mean_distance_from_Ga_to_its_5_nearest_O_Å": [1.931, 1.932, 1.933], "mean_distance_from_O_to_its_2_nearest_O_Å": [1.405, 1.406, 1.407]}, "charge_+1": {"direction": ["[0 1 1]", null, "[0 1 -1]"], "change_in_formation_energy_meV": [-30, 0, -56], "the_same_at_the_conduction_band_meV": [-14, 0, -82], "mean_distance_from_Ga_to_its_5_nearest_O_Å": [1.986, 1.986, 1.989], "mean_distance_from_O_to_its_1_nearest_O_Å": [1.308, 1.307, 1.308]}, "charge_0": {"direction": ["[1 1 0]", null, "[0 1 -1]"], "change_in_formation_energy_meV": [-30, 0, -38], "mean_distance_from_Ga_to_its_4_nearest_O_Å": [1.945, 1.95, 1.958], "mean_distance_from_O_to_its_1_nearest_O_Å": [1.45, 1.45, 1.451]}, "(+2/+1)_above_the_valence_band_eV": [0.7, 0.698, 0.706], "(+1/0)_above_the_valence_band_eV": [1.11, 1.11, 1.128]}}, "run_times": ["HSE06 relaxation and search for lower states of the perfect supercell, in our DFT code (160 atoms): 33 s on one H200.", "HSE06 relaxation and search for lower states, in our DFT code, 3 runs (161 atoms): 34 to 41 s each on one H100.", "HSE06 relaxations and searches for lower states under strain of the perfect supercell, in our DFT code (160 atoms): 53 s on one H100.", "HSE06 relaxations and searches for lower states under strain of the perfect supercell, in our DFT code, 6 runs (160 atoms): 51 to 116 s each on one H200.", "HSE06 relaxations and searches for lower states under strain, in our DFT code, 3 runs (161 atoms): 218 to 244 s each on one H100.", "DD-r²SCAN relaxation and search for lower states of the perfect supercell, in our DFT code (160 atoms): 50 s on one H100.", "DD-r²SCAN relaxation and search for lower states, in our DFT code, 3 runs (161 atoms): 46 to 56 s each on one H100.", "r²SCAN relaxation and search for lower states of the perfect supercell, in our DFT code (160 atoms): 91 s on 16 vCPUs (AMD EPYC).", "r²SCAN relaxation and search for lower states, in our DFT code, 3 runs (161 atoms): 130 to 305 s each on 16 vCPUs (AMD EPYC 9755, Intel Xeon 6975P-C)."]}